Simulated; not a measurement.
{"film": "amorphous In–Ga–Zn oxide (In:Ga:Zn = 1:1:4)", "defect": "one added F", "series": "Added F atoms in amorphous In–Ga–Zn oxide (In:Ga:Zn = 1:1:4), from site to site", "method": "Plane-wave PAW DFT in our DFT code, at the one k-point (¼, ¼, ¼) and at the film's own fixed lattice. r²SCAN found the structures, with the middle of a smooth cutoff at 330 eV in the searches and then at 540 eV. HSE06, DD-PBE0 and HISS are single points at those structures, at 510 eV. DD-PBE0 has 1/ε∞ = 0.272 of exact exchange, by the film's calculated ε∞, and HISS is a double range-separated hybrid. An even number of electrons was relaxed without spin, and then tested for a lower magnetic state in r²SCAN, but not in the hybrids. \"HSE06, relaxed\" is no single point, but has each structure converged again in HSE06. At each charge DFT relaxed starting structures about the site. Where a first round of those gave a form of the wanted sort, with an even number of electrons, a learned potential proposed more. The lowest form of that sort was taken, which needn't be the lowest in the cell. Where hops were searched, it then settled, step by step, into any lower minimum that it reaches with its charge kept, either over less than 0.2 eV or, if that minimum is no hop away, by a way no higher than its lowest hop. The film wasn't annealed about it. Only the ion F⁻ was searched, between the film's atoms or in the place of an O that it pushes out. The first starts lay within about 3.5 Å of the chosen O, and were followed wherever they relaxed to. A hop moves the defect by over 1.5 Å, or changes which anions are bonded to each other. It keeps its charge all the way, and in r²SCAN has a barrier back of at least 0.15 eV. Ways on which the charge leaves for a band weren't aimed at, and don't count. A move of under 2.5 Å counts only if the ion both loses a metal and gains one. Changing places with an O was hardly searched. A hop may only cross the void that it's in, and leaving that can take several times as much, so the lowest doesn't show how mobile it is. A hop's barrier is r²SCAN's highest saddle over the start, with no zero-point energy or correction for images. Where it has several, those within 0.1 eV of that one were tested too, and some lower ones, as where its prefactor is large. Its rate adds the waiting time over any of them that lengthens the wait by a quarter or more in some method. An untested one may still be the slowest. A rate is along that one way, and counts no time in any minimum but the start. A hop's end may fall further. A single hop may be undone, so these aren't the activation energies of diffusion. Climbing-image nudged elastic bands (NEBs) ran towards the likeliest neighbouring minima. A saddle was sought at each hump, and any that converged was relaxed down both sides, until saddles, or NEBs with no hump, joined the two ends, or a few rounds had run. The lowest hops found are given, with each sort of end in turn. Rates are from harmonic transition-state theory with quantum modes and no thermal expansion, times Skodje and Truhlar's tunnelling factor for a parabolic barrier. A prefactor is one saddle's rate divided by exp(−barrier/kT), so it includes the zero-point energy, which the barrier leaves out. Every method's rate has r²SCAN's prefactor, in which any other mode within 15 cm⁻¹ of zero counts as 15. The modes are the whole cell's, at the lower cutoff. Structures and charges are r²SCAN's. A way that was still unjoined after a few rounds of NEBs was dropped, unless those put it under every joined hop, in which case more were run. In, Ga and Zn count as bonded to O, F or N within 2.65, 2.35 and 2.5 Å, and to Cl within 0.35 more. Two anions are bonded within 2.1 Å, or 2.3 with Cl. A metal's count of O leaves out an added O₂. Its bond to O is broken or made if it passes that length by 0.15 Å on both sides.", "film's_making": "The film is modelled by 6 cubic, periodic and stoichiometric cells of 156 atoms, with no surface and no hydrogen of their own. A learned potential cooled each from a melt, at 10 K/ps from 1,900 to 700 K, at no pressure. 2 more of this film's cells were dropped for beginning to crystallise. r²SCAN relaxed the cells to zero pressure, though a cube keeps a shear stress of about 1 GPa, and aged them: it put a vacancy (neutral, and +2) or a proton at each O, or a hydride beside each metal atom, relaxed, undid that and relaxed again, and kept any form that was over 0.04 eV lower with no O–O or metal–metal bond. A wider search can still find lower ones. A sputtered or ALD film isn't made so, and its structure may differ.", "known_errors": "At 14 sites of seven such defects in two compositions, r²SCAN's search was repeated with about twice the starts and paths. Two, of F and Cl in an O's place, found lower starts and hadn't ended. Of the others' 14 lowest barriers, eight stayed within 0.05 eV, and six fell, by 3 to 23%, so a lower hop is often missed. Converged again in cells four times as large, in r²SCAN at the lower cutoff, 13 barriers moved by 0.06 eV (root mean square; 4% of their mean), and one of them by about 20%. Another, which moves 26 atoms, didn't converge there. At the same structures, 94 r²SCAN barriers, none of them O₂'s, differed in VASP by 0.05 eV (root mean square; 4% of their mean), and the oxide ion's by 9%. Against the RPA at the same structures, 131 barriers of F, Cl, N₂ and the oxide ion differed by 8% in r²SCAN, 4% in HSE06, 5% in DD-PBE0 and 14% in HISS (root mean squares, over their mean of 1.3 eV). These defects' prefactors weren't tested, and nor was the harmonic approximation.", "lab_check": "We know of no measured barrier or rate that is surely this defect's, so these values are unchecked.", "cell": {"atoms": "In12 Ga12 Zn48 O84", "side_Å": 12.46, "film's_density_g/cm³": 5.7}, "site": "cell 3, site 145, an O that was chosen at random, apart from its cell's others", "charges": [{"charge": "−1", "start": {"it_is": "a fluoride ion", "its_anions": [{"atom": "F", "its_metals_(and_how_many_O_each_has)": "Zn at 2.01 Å (3 O), In at 2.40 Å (5 O), Zn at 2.49 Å (4 O), In at 2.57 Å (5 O)", "Bader_charge_e": -0.83}]}, "search": "21 relaxations at neighbouring places, 18 NEBs and 22 saddles, some of which may be the same", "hops": [{"hop": "F moves to another place", "its_move_Å": 3.78, "its_metals": {"kept": "Zn", "lost": "In2Zn", "gained": "GaZn"}, "saddles_on_the_way": 2, "film's_change": {"furthest_move": "F by 3.78 Å", "move_over_0.5_Å": "1 F and 1 O", "bonds_made": "1 Zn–O"}, "saddle": {"its_unstable_mode_moves_most": "F", "its_anions": [{"atom": "F", "its_metals_(and_how_many_O_each_has)": "Zn at 1.93 Å (3 O)", "Bader_charge_e": -0.81}], "atoms_within_3.5_Å_of_the_moving_F_xyz": "F 0.00 0.00 0.00; Zn -1.88 0.14 0.41; O -2.28 -0.77 -1.27; O -1.38 1.03 2.13; O 2.76 -0.05 -0.66; Zn 0.44 2.31 -1.65; O 1.06 2.69 0.05; Zn 2.50 1.48 0.56; Ga -1.19 -0.31 -2.71; Zn 2.25 -1.95 -0.03; In 0.06 2.56 1.85; O 0.48 -0.97 -2.97; O 1.68 1.33 2.40; O -0.96 1.50 -2.77; Zn 1.75 -0.59 2.76; Zn 2.18 -0.05 -2.62", "imaginary_wavenumber_cm⁻¹": 90}, "end": {"it_is": "a fluoride ion", "its_anions": [{"atom": "F", "its_metals_(and_how_many_O_each_has)": "Ga at 2.00 Å (4 O), Zn at 2.14 Å (3 O), Zn at 2.50 Å (4 O)", "Bader_charge_e": -0.8}]}, "end_over_the_start_eV": {"r²SCAN": -0.29, "HSE06": -0.36, "DD-PBE0": -0.36, "HISS": -0.35, "HSE06, relaxed": -0.36}, "barrier_eV": {"r²SCAN": 0.27, "HSE06": 0.24, "DD-PBE0": 0.26, "HISS": 0.37, "HSE06, relaxed": 0.24}, "barrier's_range_across_methods": {"eV": 0.13, "percent_of_their_mean": 48}, "zero-point_change_eV": -0.05, "other_saddles_that_slow_it": [{"over_r²SCAN's_highest_eV": {"r²SCAN": -0.07, "HSE06": -0.05, "DD-PBE0": -0.07, "HISS": -0.15}, "imaginary_wavenumber_cm⁻¹": 66, "zero-point_change_eV": -0.01, "prefactor_THz": {"100 °C": 2.1, "250 °C": 2.0, "400 °C": 1.9}}], "rates": {"100 °C": {"prefactor_THz": 22.0, "log10_of_the_rate_per_second": {"r²SCAN": 9.3, "HSE06": 9.6, "DD-PBE0": 9.5, "HISS": 8.3, "HSE06, relaxed": 9.6}, "range_in_decades": 1.4}, "250 °C": {"prefactor_THz": 18.0, "log10_of_the_rate_per_second": {"r²SCAN": 10.2, "HSE06": 10.4, "DD-PBE0": 10.3, "HISS": 9.5, "HSE06, relaxed": 10.3}, "range_in_decades": 0.8}, "400 °C": {"prefactor_THz": 17.0, "log10_of_the_rate_per_second": {"r²SCAN": 10.6, "HSE06": 10.8, "DD-PBE0": 10.7, "HISS": 10.2, "HSE06, relaxed": 10.8}, "range_in_decades": 0.6}}, "notes": ["Its rates count the other saddle given too, while the barrier and the prefactor beside them are those of r²SCAN's highest alone. A height over it is from single points at both saddles, as the search left them, with spin tested only at a narrow gap. Relaxed HSE06 takes HSE06's."]}, {"hop": "F moves to another place", "its_move_Å": 3.57, "its_metals": {"kept": "none", "lost": "In2Zn2", "gained": "InZn"}, "saddles_on_the_way": 2, "film's_change": {"furthest_move": "F by 3.57 Å", "move_over_0.5_Å": "1 F and 1 O", "bonds_made": "1 Zn–O"}, "saddle": {"its_unstable_mode_moves_most": "F", "its_anions": [{"atom": "F", "its_metals_(and_how_many_O_each_has)": "Zn at 2.01 Å (3 O), In at 2.17 Å (5 O), In at 2.28 Å (5 O)", "Bader_charge_e": -0.81}], "atoms_within_3.5_Å_of_the_moving_F_xyz": "F 0.00 0.00 0.00; Zn 0.49 -1.26 1.49; In 0.03 1.65 -1.41; In -2.20 0.31 0.51; O 1.14 -2.22 0.01; O -1.08 2.31 0.20; O 1.71 0.40 -1.94; Ga 1.51 -1.41 -1.63; O -1.30 -0.84 2.14; O -2.04 0.38 -1.69; O 1.28 -0.34 3.01; Zn -1.63 -1.19 -2.72; Zn 3.10 1.23 -0.77; O 0.24 -1.94 -2.88", "imaginary_wavenumber_cm⁻¹": 66}, "end": {"it_is": "a fluoride ion", "its_anions": [{"atom": "F", "its_metals_(and_how_many_O_each_has)": "Zn at 2.08 Å (4 O), In at 2.15 Å (5 O)", "Bader_charge_e": -0.8}]}, "end_over_the_start_eV": {"r²SCAN": 0.03, "HSE06": 0.03, "DD-PBE0": 0.04, "HISS": 0.08, "HSE06, relaxed": 0.03}, "barrier_eV": {"r²SCAN": 0.32, "HSE06": 0.35, "DD-PBE0": 0.35, "HISS": 0.39, "HSE06, relaxed": 0.35}, "barrier's_range_across_methods": {"eV": 0.07, "percent_of_their_mean": 21}, "zero-point_change_eV": -0.02, "rates": {"100 °C": {"prefactor_THz": 5.3, "log10_of_the_rate_per_second": {"r²SCAN": 8.4, "HSE06": 8.0, "DD-PBE0": 7.9, "HISS": 7.4, "HSE06, relaxed": 8.0}, "range_in_decades": 1.0}, "250 °C": {"prefactor_THz": 5.0, "log10_of_the_rate_per_second": {"r²SCAN": 9.6, "HSE06": 9.3, "DD-PBE0": 9.3, "HISS": 8.9, "HSE06, relaxed": 9.3}, "range_in_decades": 0.7}, "400 °C": {"prefactor_THz": 4.9, "log10_of_the_rate_per_second": {"r²SCAN": 10.3, "HSE06": 10.1, "DD-PBE0": 10.0, "HISS": 9.7, "HSE06, relaxed": 10.0}, "range_in_decades": 0.5}}}], "barriers_of_the_other_hops_that_were_found,_in_r²SCAN_at_the_lower_cutoff_eV": [1.08, 1.23, 1.51, 2.31], "notes": ["r²SCAN's search also met a minimum 0.54 eV under the start, with the defect 3.4 Å away and 3 of the atoms moved by over 0.5 Å."]}], "note_on_the_runs": "A run of rough relaxations has up to four, with the time of all and the steps of the longest.", "run_times": ["rough r²SCAN relaxations of a search, in our DFT code, 6 runs (157 atoms): 77 to 1,362 s each on 4 vCPUs (AMD EPYC, Intel Xeon).", "rough r²SCAN bands, with their saddles and descents, in our DFT code, 18 runs (157 atoms): 272 to 6,602 s each on 4 vCPUs (AMD EPYC, Intel Xeon).", "r²SCAN saddle search and single point, in our DFT code, 2 runs (157 atoms): 253 to 255 s each on 8 vCPUs (AMD EPYC).", "single points in HSE06, DD-PBE0, HISS, with the search for lower states, in our DFT code, 3 runs (157 atoms): 36 to 70 s each on one H100.", "HSE06 saddle search and single point, in our DFT code (157 atoms): 31 s on one H100.", "r²SCAN relaxation and single point, in our DFT code, 2 runs (157 atoms): 190 to 512 s each on 8 vCPUs (AMD EPYC, Intel Xeon).", "HSE06 relaxation and single point, in our DFT code (157 atoms): 25 s on one H100.", "the whole cell's rough r²SCAN force constants, by finite differences, in our DFT code (157 atoms): 10,290 s on 4 vCPUs (AMD EPYC).", "the whole cell's rough r²SCAN force constants, by finite differences, in our DFT code, 3 runs (157 atoms): 165 to 176 s each on one H100.", "single points in HSE06, DD-PBE0, HISS, with the search for lower states, in our DFT code (157 atoms): 1,101 s on 16 vCPUs (Intel Xeon).", "HSE06 saddle search and single point, in our DFT code (157 atoms): 1,449 s on 16 vCPUs (Intel Xeon).", "HSE06 relaxation and single point, in our DFT code (157 atoms): 379 s on 16 vCPUs (AMD EPYC).", "single points in r²SCAN, HSE06, DD-PBE0, HISS, with the search for lower states, in our DFT code, 2 runs (157 atoms): 38 to 39 s each on one H100."]}